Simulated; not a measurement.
{"material": "P4₂/mbc SeO₂(100) on Pnma SrCaSi(001)", "family": "junctions of semiconductors and insulators", "design": {"substrate": "SrCaSi", "film": "SeO2", "fit": 1}, "method": "One abrupt interface between two stoichiometric slabs in vacuum, at 0 K, with the film strained to the substrate. Indices are on the axes of each space group's standard setting. Each crystal was relaxed beforehand in r²SCAN+rVV10 in VASP. The learned potential PET-MAD ranked its faces and endings, and with D3 chose the arrangement, and but for magnetic metals and some other magnets set the film's thinning and inner displacements and each slab's far face, which DFT holds as they are. r²SCAN+rVV10 in our DFT code (PAW, 480 eV, dipole correction) relaxed up to 6 Å on each side of the interface, and the same atoms of each slab alone, for up to three pairs of endings. The values are those of the pair with the highest work of separation less the cost of its two cuts, which is the potential's less what the bare slabs gain in DFT. Band edges are those of the unstrained bulk crystals in HSE06, plus any spin–orbit shift from r²SCAN in VASP, lined up by the atoms' potentials in each slab's middle, and followed to the interface along any field there.", "check_against_measurements": {"summary": "The valence offsets were compared with published measurements on 103 pairs, whatever face was measured, and the conduction offsets on 40, many of them derived from measured gaps. They were 0.91 and 0.93 eV off (root mean square). Half of the valence offsets were within 0.38 eV, but 19 missed by over 1 eV, and the worst by 3.9 eV. Sorted afterwards, those with a face that is said to be made neutral by a partly filled plane, or with a warning of a field, did no better than predicting no change, and those with a gap of over 6 eV were about 1.2 eV off. The work and the dipole are unchecked. About a fifth of the library was added after this comparison: most of its magnets, ordered alloys and semimetals, every crystal of over 24 atoms, and those with Pr, Nd or a noble gas.", "properties": {"valence offset": {"bar": "missed, with a mean error in a change of 0.92 eV, against a bar of 0.35 and 1.76 for predicting no change", "least_change_taken_as_resolved": "0.95 eV"}, "conduction offset": {"bar": "missed, with a mean error in a change of 0.70 eV, against a bar of 0.35 and 1.42 for predicting no change", "least_change_taken_as_resolved": "0.95 eV"}}}, "warnings": ["Nothing tests how far the two crystals would react in time, or whether this interface could be grown. Other faces, endings or oxygen contents can give very different values."], "caution": "Some of these results are doubtful; see the notes after them.", "substrate": {"formula": "SrCaSi", "space_group": "Pnma", "lattice_lengths_A": [8.066, 4.911, 9.105], "face": "(001)", "cells_in_the_ending": 1, "outer_planes_before_relaxing": "Sr, CaSi at 0.8 Å, CaSi at 2.5 Å", "on_the_relaxed_bare_face": "each element's outermost atom lies at a depth of 0.0 Å for Sr, 0.8 Å for Si and 0.8 Å for Ca", "hse06_gap_eV": 0.84, "r2scan_rvv10_gap_without_spin_orbit_coupling_eV": 0.67, "spin_orbit_coupling_included": true, "bare_ionisation_energy_eV": 2.73, "bare_electron_affinity_eV": 1.89}, "film": {"formula": "SeO2", "space_group": "P4_2/mbc", "lattice_lengths_A": [8.244, 8.244, 5.059], "face": "(100)", "cells_in_the_ending": 1, "outer_planes_before_relaxing": "O, SeO₂ at 1.6 Å, SeO at 2.1 Å, SeO at 3.1 Å", "on_the_relaxed_bare_face": "each element's outermost atom lies at a depth of 0.0 Å for O and 1.6 Å for Se", "note": "The lattice lengths are the unstrained crystal's, and the bare levels the strained film's.", "hse06_gap_eV": 5.02, "r2scan_rvv10_gap_without_spin_orbit_coupling_eV": 4.0, "spin_orbit_coupling_included": true, "bare_ionisation_energy_eV": 9.28, "bare_electron_affinity_eV": 4.26}, "fit": "1 cell of SeO₂(100) on 1 of SrCaSi(001), with [001] along [010], in 39.6 Å² and 90 atoms; the film is strained by −2.1% and −2.9% in the plane and +2.5% along its normal", "values": {"valence_offset_eV": -2.53, "conduction_offset_eV": 1.64, "work_of_separation_J_per_m2": 4.39, "shortest_distance_across_A": 2.14, "interface_dipole_eV": 4.02, "alignment": "straddling (type I), with the lower conduction edge in SrCaSi and the higher valence edge in SrCaSi"}, "standard_errors": {}, "definitions": {"valence_offset_eV": "The film's valence edge less the substrate's.", "conduction_offset_eV": "The film's conduction edge less the substrate's.", "work_of_separation_J_per_m2": "The energy to part the interface into two relaxed slabs, with the film still strained.", "shortest_distance_across_A": "The shortest distance between an atom of the substrate and one of the film.", "interface_dipole_eV": "How far joining raises the film's levels against the substrate's, from where a common vacuum level puts them."}, "search": ["the learned potential PET-MAD, with D3's dispersion, relaxed 32 placings, and has a work of separation of 1.63 J/m² for this one", "SrCaSi ends, before relaxing and in one cell of its face, in Sr, CaSi at 0.8 Å, CaSi at 2.5 Å", "SeO₂ ends, before relaxing and in one cell of its face, in O, SeO₂ at 1.6 Å, SeO at 2.1 Å, SeO at 3.1 Å"], "other_endings": [], "bonding": "shortest distance across 2.14 Å (O–Ca, the film's atom first); contacts within 1.17 times their covalent radii and 0.7 Å of both atoms' shortest: O–Ca 7.6 per nm² at 2.14–2.33 Å, O–Sr 12.6 per nm² at 2.22–2.60 Å, Se–Si 2.5 per nm² at 2.29 Å, Se–Ca 2.5 per nm² at 2.83 Å", "structure": {"cell_A": [[4.911, 0.0, 0.0], [0.0, 8.066, 0.0], [0.0, 0.0, 60.48]], "symbols": "Sr Si Ca Ca Si Sr Sr Si Ca Ca Si Sr Sr Si Ca Ca Si Sr Sr Si Ca Ca Si Sr Sr Si Ca Ca Si Sr O Se O O O Se Se O O O Se O O Se O O O Se Se O O O Se O O Se O O O Se Se O O O Se O O Se O O O Se Se O O O Se O O Se O O O Se Se O O O Se O", "substrate_atoms": 30, "positions_from_the_learned_potential_A": [[3.68, 3.73, 7.82], [1.23, 1.97, 8.63], [1.22, 7.08, 8.65], [3.68, 1.13, 10.1], [3.68, 6.14, 10.25], [1.23, 3.94, 11.03], [1.23, 7.95, 12.31], [3.68, 2.15, 12.99], [3.68, 5.22, 13.28], [1.23, 2.84, 14.63], [1.23, 5.91, 14.92], [3.68, 0.17, 15.59], [3.68, 4.21, 16.87], [1.23, 1.88, 17.54], [1.23, 6.87, 17.83], [3.68, 1.19, 19.18], [3.68, 6.19, 19.47], [1.23, 3.86, 20.14], [1.23, 7.89, 21.42], [3.68, 2.15, 22.09], [3.68, 5.22, 22.38], [1.23, 2.84, 23.73], [1.23, 5.91, 24.02], [3.68, 0.14, 24.78], [3.68, 4.17, 26.0], [1.22, 1.88, 26.64], [1.23, 6.92, 27.02], [3.67, 1.03, 28.5], [3.68, 6.15, 28.4], [1.22, 3.99, 29.17], [4.12, 6.85, 52.66], [4.0, 6.74, 51.08], [0.23, 5.33, 50.66], [2.7, 5.47, 50.91], [1.43, 0.05, 50.69], [1.49, 1.61, 50.26], [1.57, 5.57, 49.54], [1.67, 4.0, 49.02], [2.96, 1.48, 49.26], [0.42, 1.62, 48.81], [4.03, 2.89, 48.76], [3.95, 5.99, 48.17], [3.86, 2.92, 47.15], [3.92, 6.19, 46.56], [0.23, 7.5, 46.42], [2.69, 7.49, 46.44], [1.46, 4.95, 46.25], [1.47, 3.37, 45.86], [1.47, 7.42, 45.12], [1.47, 0.93, 44.73], [2.69, 3.43, 44.55], [0.24, 3.43, 44.54], [3.92, 2.13, 44.46], [3.92, 7.04, 43.93], [3.92, 1.93, 42.83], [3.92, 6.84, 42.3], [0.24, 5.54, 42.21], [2.69, 5.54, 42.21], [1.47, 8.05, 42.02], [1.47, 1.56, 41.64], [1.46, 5.61, 40.9], [1.46, 4.03, 40.51], [2.69, 1.5, 40.33], [0.24, 1.5, 40.33], [3.92, 2.8, 40.24], [3.92, 5.98, 39.7], [3.92, 3.0, 38.6], [3.92, 6.18, 38.07], [0.24, 7.48, 37.97], [2.69, 7.49, 37.98], [1.46, 4.95, 37.79], [1.47, 3.37, 37.41], [1.47, 7.42, 36.67], [1.48, 0.93, 36.22], [2.7, 3.43, 36.02], [0.25, 3.44, 36.03], [3.93, 2.18, 36.0], [3.86, 6.86, 35.3], [3.95, 1.9, 34.33], [3.63, 6.88, 33.72], [4.69, 5.48, 33.1], [2.31, 5.6, 33.6], [1.08, 8.03, 33.57], [1.09, 1.56, 33.27], [1.25, 5.75, 32.18], [1.33, 4.18, 31.63], [2.42, 1.42, 31.89], [0.02, 1.54, 31.8], [3.58, 2.71, 31.74], [3.59, 2.81, 30.06]], "relaxed_positions_A": [[3.68, 3.73, 7.82], [1.23, 1.97, 8.63], [1.22, 7.08, 8.65], [3.68, 1.13, 10.1], [3.68, 6.14, 10.25], [1.23, 3.94, 11.03], [1.23, 7.95, 12.31], [3.68, 2.15, 12.99], [3.68, 5.22, 13.28], [1.23, 2.84, 14.63], [1.23, 5.91, 14.92], [3.68, 0.17, 15.59], [3.68, 4.21, 16.87], [1.23, 1.88, 17.54], [1.23, 6.87, 17.83], [3.68, 1.19, 19.18], [3.68, 6.19, 19.47], [1.23, 3.86, 20.14], [1.23, 7.89, 21.42], [3.68, 2.15, 22.09], [3.68, 5.22, 22.38], [1.23, 2.84, 23.73], [1.23, 5.91, 24.02], [3.62, -0.18, 24.23], [4.63, 4.6, 27.27], [3.44, 1.75, 26.55], [1.1, 8.17, 26.45], [4.07, 1.94, 30.07], [3.43, 7.82, 27.73], [1.03, 5.04, 30.86], [3.65, 7.1, 52.83], [3.53, 6.99, 51.25], [-0.24, 5.57, 50.83], [2.23, 5.72, 51.08], [0.96, 0.3, 50.86], [1.03, 1.86, 50.43], [1.1, 5.81, 49.72], [1.21, 4.25, 49.2], [2.49, 1.73, 49.44], [-0.04, 1.87, 48.98], [3.56, 3.14, 48.93], [3.49, 6.24, 48.34], [3.4, 3.17, 47.32], [3.46, 6.44, 46.73], [-0.23, 7.75, 46.59], [2.22, 7.74, 46.61], [1.0, 5.2, 46.42], [1.0, 3.62, 46.03], [1.0, 7.67, 45.29], [1.0, 1.18, 44.9], [2.23, 3.68, 44.72], [-0.22, 3.68, 44.72], [3.45, 2.38, 44.63], [3.45, 7.29, 44.1], [3.45, 2.18, 43.0], [3.45, 7.09, 42.47], [-0.23, 5.79, 42.38], [2.23, 5.79, 42.38], [1.0, 8.3, 42.19], [1.0, 1.81, 41.81], [1.0, 5.85, 41.07], [1.0, 4.28, 40.68], [2.23, 1.75, 40.5], [-0.23, 1.74, 40.5], [3.46, 3.05, 40.41], [3.46, 6.23, 39.87], [3.46, 3.25, 38.78], [3.45, 6.43, 38.24], [-0.23, 7.73, 38.15], [2.23, 7.74, 38.15], [1.0, 5.2, 37.97], [1.0, 3.62, 37.58], [1.0, 7.67, 36.84], [0.96, 1.17, 36.4], [2.2, 3.65, 36.24], [-0.26, 3.72, 36.32], [3.47, 2.36, 36.18], [3.23, 7.67, 35.62], [3.56, 2.15, 34.56], [3.54, 7.45, 34.02], [3.42, 5.2, 31.51], [3.09, 5.72, 34.12], [2.08, 7.91, 33.1], [1.38, 1.65, 32.8], [0.34, 7.43, 29.08], [0.33, 4.29, 33.09], [2.25, 2.25, 31.49], [0.02, 1.11, 32.04], [3.58, 4.38, 33.0], [5.02, 3.67, 29.24]], "largest_force_eV_per_A": 0.029}, "notes_on_the_results": {"warnings": ["The joined cell has rearranged, moving an atom of Si in SrCaSi by 2.2 Å and an atom of Se in SeO₂ by 3.9 Å, and another search could end elsewhere.", "The crystals have begun to react or mix, and the values include that. These atoms have lost at least half of their shortest bonds to their own crystal, and are bonded to the other: 1 Sr of SrCaSi (from Si to O), 1 O of SeO₂ (from Se to Sr), 1 Se of SeO₂ (from O to Si) and 3 O of SeO₂ (from Se to Ca)."]}, "run_times": ["structure search with the learned potential PET-MAD and D3 (90 atoms): 424 s on 16 vCPUs (AMD EPYC).", "r²SCAN+rVV10 potentials and edges of a bulk crystal in our DFT code, 2 runs (12 to 24 atoms): 6 s each on 16 vCPUs (AMD EPYC).", "HSE06 band edges of a bulk crystal in our DFT code, 2 runs (12 to 24 atoms): 9 to 14 s each on 16 vCPUs (AMD EPYC).", "r²SCAN+rVV10 relaxation of a slab in our DFT code, 5 runs (30 to 90 atoms): 18 to 909 s each on 16 vCPUs (AMD EPYC).", "r²SCAN+rVV10 single point of a slab in our DFT code, 3 runs (30 to 90 atoms): 25 to 261 s each on 16 vCPUs (Intel Xeon)."]}